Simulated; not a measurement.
{"formula": "Zr2Ni5Rh", "space_group": "Pbam", "property": "orbital make-up of the electronic states", "method": {"name": "r²SCAN, with Löwdin's projections of the states", "program": "our DFT code", "known_error": "In our tests on 61 crystals, our DFT code and VASP agreed within 0.05 eV on a centre and 1 point on a share nine times in ten, but another choice of orbitals often changes a share by 10 to 60% of itself, and typically moves a centre by 0.1 eV, or by 0.3 for an early metal's d and 0.7 for a metal's p."}, "notes": ["Our DFT code projects the states on free atoms' orbitals, made orthogonal by Löwdin's method, and our own script averages over energy, so counts and shares are approximate.", "A shell's centre is the mean energy of the middle 80% of its filled states, over all its element's atoms, and its marks are the means around their 10% and 90% points. Its count includes its share of the bonds, so a formally empty shell has one too.", "Energies are from the Fermi level, and states are counted down to −12 eV, or −17 for Zr 4d. A shell may have gaps between its marks, so its centre is a mean and needn't be a level. Weight in a distant band can pull a mark far out, and the centre too.", "Densities of states are of both spins, and are converged to about 5%, except beside narrow peaks and in dips. Those at the Fermi level are averaged over about 0.1 eV, so beside a steep edge they take in its tail.", "The rest of the states lies in shells that aren't named, such as most elements' outer s, or in no orbital, as between the atoms. Most metals' empty p shells aren't projected on, so their neighbours' counts and shares take in part of that weight."], "caution": "The crystal's structure or ground state is in some doubt; see the notes after the results.", "structure": {"cell": {"a": 5.323, "b": 10.63, "c": 3.742}, "sites": [["Zr", "4g", 0.2506, 0.3743, 0], ["Ni", "2b", 0, 0, 0.5], ["Ni", "4g", 0.2438, 0.1282, 0], ["Ni", "4h", 0.0026, 0.7525, 0.5], ["Rh", "2d", 0, 0.5, 0.5]], "relaxed_in": "r²SCAN", "starting_structure": "a guess, made by putting other elements into a known structure and scaling its cell"}, "values": {"filled_shells": {"Zr 4d": {"electrons_per_atom": 3.2, "centre_eV": -3.01, "lower_mark_eV": -4.8, "upper_mark_eV": -1.0}, "Ni 3d": {"electrons_per_atom": 8.8, "centre_eV": -1.81, "lower_mark_eV": -3.4, "upper_mark_eV": -0.6}, "Rh 4d": {"electrons_per_atom": 8.4, "centre_eV": -2.84, "lower_mark_eV": -4.5, "upper_mark_eV": -0.8}}, "states_at_the_fermi_level_per_eV_per_atom": 0.5, "mean_states_per_eV_per_atom_in_ranges_from_the_fermi_level": {"−1.5 to 0 eV": 1.79, "−0.3 to 0 eV": 0.98, "0 to 0.3 eV": 0.25, "0 to 1.5 eV": 0.43}, "shares_at_the_fermi_level_percent": {"Ni 3d": 71, "Rh 4d": 13, "Zr 4d": 6, "the rest": 9}, "states_at_the_fermi_level_per_eV_per_atom_of_its_element": {"Zr 4d": 0.13, "Ni 3d": 0.57, "Rh 4d": 0.54}}, "ground_state": {"method": "r²SCAN", "program": "our DFT code", "energy_above_hull_meV_per_atom": 10, "magnetic_order": "ferromagnetic", "kind_of_order_is_decided_in_this_method": false}, "notes_on_the_results": {"notes": ["Within 1.5 eV of the Fermi level the density of states, per eV and atom and averaged over about 0.1 eV, is highest (3.31) at the lower end of that range. Within 1.5 eV of the Fermi level it is lowest (0.038) at +0.85 eV.", "The remaining notes are on the crystal's structure and ground state.", "The magnetic order is undecided, since no order with opposed spins was tried. DFT often gives a metal weak moments that the real one lacks, so this one's may not be real."]}, "run_times": {"this_property": ["Our DFT code, r²SCAN single point with density of states, 2 runs (16 atoms, 1,638-point k-mesh for the density of states, spin-polarised): 6.1 min (280 k-points) and 6.4 min (700 k-points) on 16 vCPUs (Intel Xeon)."]}}